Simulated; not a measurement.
{"property": "nucleation of a metal on a surface: a small cluster, flat against heaped", "metal": "Mg", "atoms": 5, "substrate": "bare α-Al₂O₃(0001)", "series": ["Mg clusters on bare α-Al₂O₃(0001), by the number of atoms", "Clusters of 5 atoms on bare α-Al₂O₃(0001), by the metal", "Clusters of 5 Mg atoms, by the substrate"], "slab": "The slab was cut from the bulk crystal, with 4 Al–O₃–Al layers, of which the lowest is held. Its back is bare and relaxed. Its cell has 140 atoms.", "method": "Plane-wave PAW DFT, with a dipole correction, a 2×2 k-mesh and 0.03 eV of Gaussian smearing, from which the energies are extrapolated to none. r²SCAN+rVV10 (cutoff 570 eV) chose the structures. PBEsol (510 eV) and rev-vdW-DF2 (510 eV) relaxed those again wherever they give a value, with no wider search. All are on r²SCAN+rVV10's lattice. In the DFT code each final energy had a search for lower electronic states with collinear spins, which doesn't try every magnetic order. There is no spin–orbit, zero-point or thermal term, and no vibrations were calculated. The free atom is in each method's lowest state, which needn't be the real atom's.", "search": "The learned potentials PET-MAD-S v1.6.0 and PET-OMat-S v1.0.0 (with D3) and a third one relaxed 570 random, grown and altered starts, and any that split or came within 4.3 Å of its periodic image was dropped. r²SCAN+rVV10 at 450 eV on a 1×1 k-mesh shifted off Γ began to relax 22 of their low structures, and went on with 7, of which 3 had the full settings. A potential also chose some of the relaxations' steps, but every structure here ends on DFT's own forces (at most 0.06 eV/Å, or 0.08 in the other relaxed methods).", "definitions": "A cluster is heaped if an atom sits on top of others, or stands over 1.2 Å above one and clearly further from the slab, so an upright one counts. Any other is called flat, and can be tilted, puckered or even three-dimensional. Either may be a saddle. One under which a bond of the slab has parted counts apart, as reacted. Reactions, alloying and defects weren't searched for. But for their difference, the energies are of the lower of flat and heaped, and a positive binding is a gain.", "known_errors": "This method missed our own marks against measurements. In r²SCAN+rVV10, dimers' binding on metals had a median error of 47% (0.09 eV; always guessing the measured median gives 34%), too strong in 6 of 14, with the right sign in 10 of 11 changes over 0.1 eV. Lone atoms' binding, nearly all on metals, had a median error of 26% (0.53 eV; always guessing the measured median gives 15%), too strong in 21 of 26, with the right sign in 48 of 62 changes over 0.1 eV. Whether the flat cluster of six is the lower gave the observed wetting in 50 of 59 pairs, and wrongly said 'wets' in 9 and 'does not wet' in 0, while guessing that metals alone are wetted gets 50. No nitride, silica or passivated face was among these. A search of twice the effort from another seed, on 25 random pairs of this sort, ended over 0.1 eV lower for 8 of 129 structures and as much higher for 1 (by at most 1.2 eV, or 11% of that one's binding against free atoms). It found 6 forms that the first hadn't, and missed 3. With a denser mesh (and a metal one layer thicker) or a wider sheet, the binding per atom of 12 clusters of four against free atoms moved by at most 0.09 eV (2%). Heaped less flat moved by at most 0.11 eV (10% of its mean size), but for one case whose new search missed the lowest heap, by 2.0 eV.", "energies_eV": {"heaped less flat, for the whole cluster (positive if flat is lower)": {"r²SCAN+rVV10": 0.44, "PBEsol": 0.42, "rev-vdW-DF2": 0.4}, "binding per atom, against lone adatoms": {"r²SCAN+rVV10": 0.17, "PBEsol": 0.4, "rev-vdW-DF2": 0.29}, "binding of the last atom, against a lone adatom": {"r²SCAN+rVV10": 0.42, "PBEsol": 0.71, "rev-vdW-DF2": 0.67}, "energy per atom over the bulk metal": {"r²SCAN+rVV10": -0.05, "PBEsol": 0.02, "rev-vdW-DF2": -0.16}, "binding per atom, against free atoms": {"r²SCAN+rVV10": 1.87, "PBEsol": 1.7, "rev-vdW-DF2": 1.53}, "binding against two clusters, of 3 and 2 atoms": {"r²SCAN+rVV10": 0.59, "PBEsol": 0.83, "rev-vdW-DF2": 0.74}}, "agreement_on_the_sign": {"heaped less flat, for the whole cluster (positive if flat is lower)": "all 3 methods agree", "binding per atom, against lone adatoms": "all 3 methods agree"}, "structures_in_r²SCAN+rVV10": {"surface_cell_ang": [[12.58, 0.0], [-6.29, 10.89]], "flat": {"shape": "three-dimensional", "raised_atoms": 0, "distances_between_neighbours_ang": [3.22, 3.3, 3.31, 3.36], "each_atom's_nearest_in_the_slab_ang": ["O 2.21", "O 2.23", "O 2.06, O 2.15, O 2.15", "O 2.03, O 2.04, O 2.05", "O 2.02, O 2.06, O 2.08"], "heights_over_the_clean_slab's_highest_atom_but_H_ang": [1.97, 1.97, 1.37, 1.26, 1.28], "largest_move_of_a_slab_atom_but_H_ang": 0.61, "bader_charge_e": 6.82, "atoms'_Hirshfeld_moments_muB": [0.0, 0.0, 0.0, 0.0, 0.0], "moment_of_the_cell_muB": 0.0, "highest_filled_and_lowest_empty_level_on_the_mesh_from_the_vacuum_eV": [-4.39, -2.94], "binding_within_the_cluster_lifted_off_and_frozen_eV": 0.96, "binding_of_that_frozen_cluster_to_the_slab_eV": 8.4, "distance_to_its_periodic_image_ang": 6.4, "atoms_from_its_middle_ang": ["Mg -2.60 2.08 0.40", "Mg 3.30 -0.08 0.40", "Mg 0.64 1.88 -0.20", "Mg -2.97 -1.13 -0.31", "Mg 1.63 -2.75 -0.29"], "nearest_slab_atoms_ang": ["O 2.95 -3.30 -1.72", "O -4.08 -2.16 -1.67", "O -3.21 0.23 -1.81", "O -1.56 -1.70 -1.69", "O 0.36 3.30 -1.67", "O 0.42 -3.72 -1.65", "O 1.28 -1.32 -1.76", "O 2.01 1.36 -1.77", "O -0.50 0.90 -1.75", "O -2.43 2.84 -1.66", "O 3.92 -0.62 -1.68", "Al 1.56 -2.75 -3.00", "Al -2.96 -1.18 -3.03", "Al -1.18 3.94 -0.99", "Al 4.25 -2.27 -1.05", "Al 0.64 1.87 -3.00", "Al -4.76 0.87 -1.08", "Al 3.35 2.36 -1.04", "Al -0.23 -0.70 -1.01", "Al 2.44 -0.18 -2.63", "Al -2.03 1.36 -2.63", "O 4.85 1.80 -1.72", "O -5.02 2.45 -1.75"]}, "heaped": {"shape": "three-dimensional", "raised_atoms": 1, "distances_between_neighbours_ang": [2.94, 3.01, 3.11, 3.64], "each_atom's_nearest_in_the_slab_ang": ["O 2.04, O 2.08, O 2.22", "O 2.01, O 2.17, O 2.18", "O 3.18, O 3.26, Al 3.31, Al 3.32, O 3.35, Al 3.65", "O 2.01, O 2.05, O 2.14", "O 2.20"], "heights_over_the_clean_slab's_highest_atom_but_H_ang": [1.37, 1.37, 2.62, 1.29, 1.97], "largest_move_of_a_slab_atom_but_H_ang": 0.75, "atoms'_Hirshfeld_moments_muB": [0.0, 0.0, 0.0, 0.0, 0.0], "moment_of_the_cell_muB": 0.0, "highest_filled_and_lowest_empty_level_on_the_mesh_from_the_vacuum_eV": [-3.91, -2.76], "binding_within_the_cluster_lifted_off_and_frozen_eV": 0.85, "binding_of_that_frozen_cluster_to_the_slab_eV": 8.06, "distance_to_its_periodic_image_ang": 4.9, "atoms_from_its_middle_ang": ["Mg -1.94 -3.35 -0.36", "Mg 1.60 0.05 -0.35", "Mg -1.10 -0.83 0.90", "Mg -2.59 1.42 -0.44", "Mg 4.03 2.70 0.25"], "nearest_slab_atoms_ang": ["O 1.44 1.34 -1.89", "O -1.39 0.90 -1.96", "O -3.04 -4.24 -1.82", "O -3.04 2.87 -1.81", "O -0.53 -3.73 -1.85", "O -3.92 0.46 -1.81", "O 3.06 -0.61 -1.81", "O 0.54 -1.06 -1.91", "O 4.12 2.01 -1.84", "O -2.18 -1.80 -1.93", "Al -2.82 1.35 -3.14", "Al 3.47 4.95 -1.17", "Al 4.40 0.37 -1.12", "Al 1.73 -0.15 -3.12", "Al -1.92 -3.26 -3.14", "Al 0.73 -2.67 -1.16", "Al -3.68 -1.21 -1.14", "O 4.97 4.47 -1.98", "O 2.21 3.99 -1.94", "Al -0.08 1.99 -2.47", "Al 2.63 2.46 -2.73"]}}, "lone_adatom": {"binding_against_the_free_atom_eV": {"r²SCAN+rVV10": 1.7, "PBEsol": 1.29, "rev-vdW-DF2": 1.24}, "in_r²SCAN+rVV10": {"each_atom's_nearest_in_the_slab_ang": ["O 2.02, O 2.03, O 2.04"], "heights_over_the_clean_slab's_highest_atom_but_H_ang": [1.25], "largest_move_of_a_slab_atom_but_H_ang": 0.61, "bader_charge_e": 1.37, "atoms'_Hirshfeld_moments_muB": [0.0], "moment_of_the_cell_muB": 0.0, "highest_filled_and_lowest_empty_level_on_the_mesh_from_the_vacuum_eV": [-4.38, -2.58]}}, "free_atom's_unpaired_electrons": {"r²SCAN+rVV10": 0.0, "PBEsol": 0.0, "rev-vdW-DF2": 0.0, "HSE06+D3(BJ)": 0.0}, "bulk_metal_cohesive_energy_eV": {"r²SCAN+rVV10": 1.82, "PBEsol": 1.72, "rev-vdW-DF2": 1.37}, "clean_slab_in_r²SCAN+rVV10": {"band_edges_from_the_vacuum_on_a_3x3_mesh_through_Gamma_eV": [-6.64, -1.28]}, "other_runs": "Those of the lone adatom, the clean slab and the other references are in this pair's record of two atoms, and each smaller cluster's in its own.", "run_times": ["relaxations with a learned potential, and not DFT, 5 runs (145 atoms): 2 to 25 s each on one shared H100.", "search for a cluster's structures on the learned potential PET-MAD-S v1.6.0 (145 atoms): 1,554 s on 8 vCPUs (AMD EPYC).", "search for a cluster's structures on the learned potential PET-OMat-S v1.0.0 (145 atoms): 1,656 s on 8 vCPUs (AMD EPYC).", "r²SCAN+rVV10 points of a first look at a cluster, in the DFT code, 10 runs (145 atoms): 132 to 1,110 s each on 8 vCPUs (AMD EPYC, AMD EPYC 9755, Intel Xeon).", "r²SCAN+rVV10 points of a first look at a cluster (first steps chosen on PET-MAD-S v1.6.0, corrected to them), in the DFT code, 5 runs (145 atoms): 213 to 499 s each on 8 vCPUs (AMD EPYC, AMD EPYC 9755, Intel Xeon).", "r²SCAN+rVV10 points of a first look at a cluster (first steps chosen on PET-OMat-S v1.0.0, corrected to them), in the DFT code, 7 runs (145 atoms): 142 to 579 s each on 8 vCPUs (AMD EPYC, AMD EPYC 9755, Intel Xeon).", "r²SCAN+rVV10 points that relax a cluster, in the DFT code, 5 runs (145 atoms): 36 to 124 s each on 8 vCPUs (AMD EPYC 9755).", "r²SCAN+rVV10 points that relax a cluster (first steps chosen on PET-OMat-S v1.0.0, corrected to them), in the DFT code, 2 runs (145 atoms): 600 to 650 s each on 8 vCPUs (AMD EPYC 9755).", "r²SCAN+rVV10 points that relax a cluster, with the search for lower states, in the DFT code, 3 runs (145 atoms): 515 to 843 s each on 16 vCPUs (AMD EPYC 9755, Intel Xeon 6975P-C).", "PBEsol points that relax a cluster, with the search for lower states, in the DFT code, 2 runs (145 atoms): 245 to 325 s each on 16 vCPUs (AMD EPYC, Intel Xeon).", "rev-vdW-DF2 points that relax a cluster, with the search for lower states, in the DFT code, 2 runs (145 atoms): 286 to 405 s each on 16 vCPUs (AMD EPYC 9755, Intel Xeon).", "r²SCAN+rVV10 single points of a cluster lifted off its slab, with the search for lower states, in the DFT code, 2 runs (5 atoms): 90 to 278 s each on 8 vCPUs (AMD EPYC)."]}